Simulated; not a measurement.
{"formula": "Sn(AsO4)F", "space_group": "Pnma", "property": "Bader charges", "method": {"name": "r²SCAN, with Bader's analysis of the density", "program": "our DFT code", "known_error": "In our tests on over 100 crystals, our DFT code's and VASP's mean charges of an element differed by 0.01 e in the median, and by about 0.3 e at most, in perchlorates, where our DFT code's match a calculation with all the electrons."}, "notes": ["A Bader charge is not an oxidation state: in a salt it's usually smaller, and in an alloy it also counts how the atoms share the space.", "Our own script averages the atoms' charges, and gives any maximum of the density on a bond between two like atoms of a non-metal or metalloid to those atoms.", "The values leave out spin–orbit coupling.", "The remaining notes are on the crystal's structure and ground state.", "The gap in r²SCAN is typically 20 to 30% too narrow, by our tests."], "values": {"mean_charges_e": {"Sn": 2.77, "As": 2.92, "O": -1.23, "F": -0.76}, "mean_basin_volumes_Å3": {"Sn": 9.6, "As": 7.6, "O": 16.4, "F": 14.7}}, "structure": {"cell": {"a": 7.867, "b": 6.596, "c": 7.503}, "sites": [["Sn", "4c", 0.1234, 0.25, 0.2479], ["As", "4c", 0.3732, 0.25, 0.8711], ["O", "4c", 0.0532, 0.25, 0.5062], ["O", "4c", 0.1934, 0.25, 0.9911], ["O", "8d", 0.1262, 0.5519, 0.2312], ["F", "4c", 0.3732, 0.25, 0.3324]], "relaxed_in": "r²SCAN", "starting_structure": "a guess, made by putting other elements into another crystal's structure, and relaxing or resizing it with learned potentials"}, "ground_state": {"method": "r²SCAN", "program": "our DFT code", "energy_above_hull_meV_per_atom": 0, "magnetic_order": "none"}, "run_times": {"this_property": ["Our DFT code, r²SCAN single point with Bader charges (28 atoms, 120 k-points): 15 s on 16 vCPUs (AMD EPYC)."]}}